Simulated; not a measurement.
{"property": "nucleation of a metal on a surface: a small cluster, flat against heaped", "metal": "In", "atoms": 2, "substrate": "monolayer h-BN", "series": ["In clusters on monolayer h-BN, by the number of atoms", "Clusters of 2 atoms on monolayer h-BN, by the metal", "Clusters of 2 In atoms, by the substrate"], "slab": "It's one free-standing layer. Its cell has 50 atoms.", "method": "Plane-wave PAW DFT, with a dipole correction, a 2×2 k-mesh and 0.03 eV of Gaussian smearing, from which the energies are extrapolated to none. r²SCAN+rVV10 (cutoff 510 eV) chose the structures. PBEsol (510 eV) and rev-vdW-DF2 (510 eV) relaxed those again wherever they give a value, with no wider search. Each of these has its own lattice constant. HSE06+D3(BJ) (510 eV) gives single points on r²SCAN+rVV10's structures. In the DFT code each final energy had a search for lower electronic states with collinear spins, which doesn't try every magnetic order. There is no spin–orbit, zero-point or thermal term, and no vibrations were calculated. The free atom is in each method's lowest state, which needn't be the real atom's.", "search": "The learned potentials PET-MAD-S v1.6.0 and PET-OMat-S v1.0.0 (with D3) and a third one relaxed 350 random, grown and altered starts, and any that split or came within 4.3 Å of its periodic image was dropped. r²SCAN+rVV10 at 450 eV on a 1×1 k-mesh shifted off Γ began to relax 9 of their low structures, and went on with 5, of which 2 had the full settings. A potential also chose some of the relaxations' steps, but every structure here ends on DFT's own forces (at most 0.06 eV/Å, or 0.08 in the other relaxed methods).", "definitions": "A cluster is heaped if an atom sits on top of others, or stands over 1.2 Å above one and clearly further from the slab, so an upright one counts. Any other is called flat, and can be tilted, puckered or even three-dimensional. Either may be a saddle. One under which a bond of the slab has parted counts apart, as reacted. Reactions, alloying and defects weren't searched for. But for their difference, the energies are of the lower of flat and heaped, and a positive binding is a gain.", "known_errors": "This method missed our own marks against measurements. In r²SCAN+rVV10, dimers' binding on metals had a median error of 47% (0.09 eV; always guessing the measured median gives 34%), too strong in 6 of 14, with the right sign in 10 of 11 changes over 0.1 eV. Lone atoms' binding, nearly all on metals, had a median error of 26% (0.53 eV; always guessing the measured median gives 15%), too strong in 21 of 26, with the right sign in 48 of 62 changes over 0.1 eV. Whether the flat cluster of six is the lower gave the observed wetting in 50 of 59 pairs, and wrongly said 'wets' in 9 and 'does not wet' in 0, while guessing that metals alone are wetted gets 50. No nitride, silica or passivated face was among these. A search of twice the effort from another seed, on 25 random pairs of this sort, ended over 0.1 eV lower for 8 of 129 structures and as much higher for 1 (by at most 1.2 eV, or 11% of that one's binding against free atoms). It found 6 forms that the first hadn't, and missed 3. With a denser mesh (and a metal one layer thicker) or a wider sheet, the binding per atom of 12 clusters of four against free atoms moved by at most 0.09 eV (2%). Heaped less flat moved by at most 0.11 eV (10% of its mean size), but for one case whose new search missed the lowest heap, by 2.0 eV.", "energies_eV": {"binding per atom, against lone adatoms": {"r²SCAN+rVV10": 0.67, "PBEsol": 0.7, "rev-vdW-DF2": 0.62, "HSE06+D3(BJ)": 0.64}, "binding of the last atom, against a lone adatom": {"r²SCAN+rVV10": 1.35, "PBEsol": 1.39, "rev-vdW-DF2": 1.25, "HSE06+D3(BJ)": 1.28}, "binding per atom, against free atoms": {"r²SCAN+rVV10": 0.99, "PBEsol": 0.91, "rev-vdW-DF2": 0.92, "HSE06+D3(BJ)": 1.06}}, "agreement_on_the_sign": {"binding per atom, against lone adatoms": "all 4 methods agree"}, "forms_not_found": {"heaped": "Of the heaped structures that r²SCAN+rVV10 followed, 1 became flat."}, "structures_in_r²SCAN+rVV10": {"surface_cell_ang": [[12.5, 0.0], [6.25, 10.82]], "flat": {"shape": "a line", "raised_atoms": 0, "distances_between_neighbours_ang": [3.0], "each_atom's_nearest_in_the_slab_ang": ["N 3.09, B 3.34, B 3.46, B 3.50", "N 3.09, B 3.34, B 3.46, B 3.50"], "heights_over_the_clean_slab's_highest_atom_but_H_ang": [3.12, 3.12], "largest_move_of_a_slab_atom_but_H_ang": 0.05, "bader_charge_e": 0.07, "atoms'_Hirshfeld_moments_muB": [0.9, 0.9], "moment_of_the_cell_muB": 2.0, "highest_filled_and_lowest_empty_level_on_the_mesh_from_the_vacuum_eV": [-3.62, -2.66], "binding_within_the_cluster_lifted_off_and_frozen_eV": 1.42, "binding_of_that_frozen_cluster_to_the_slab_eV": 0.57, "distance_to_its_periodic_image_ang": 9.5, "atoms_from_its_middle_ang": ["In 0.75 -1.30 0.00", "In -0.75 1.30 0.00"], "nearest_slab_atoms_ang": ["N -0.66 1.06 -3.07", "N 0.59 -1.10 -3.08", "B 1.85 -1.83 -3.11", "B -0.66 2.51 -3.11", "B -1.92 0.34 -3.11", "B -0.67 -1.83 -3.11", "B 0.59 0.34 -3.09"]}}, "states_in_HSE06+D3(BJ)": {"flat": {"moment_of_the_cell_muB": 2.0, "highest_filled_and_lowest_empty_level_on_the_mesh_from_the_vacuum_eV": [-3.61, -2.46]}, "clean slab": {"band_edges_from_the_vacuum_on_a_3x3_mesh_through_Gamma_eV": [-6.57, -0.9]}}, "lone_adatom": {"binding_against_the_free_atom_eV": {"r²SCAN+rVV10": 0.32, "PBEsol": 0.22, "rev-vdW-DF2": 0.29, "HSE06+D3(BJ)": 0.42}, "in_r²SCAN+rVV10": {"each_atom's_nearest_in_the_slab_ang": ["N 2.98, B 3.27, B 3.30"], "heights_over_the_clean_slab's_highest_atom_but_H_ang": [3.03], "largest_move_of_a_slab_atom_but_H_ang": 0.06, "bader_charge_e": 0.06, "atoms'_Hirshfeld_moments_muB": [0.8], "moment_of_the_cell_muB": 1.0, "highest_filled_and_lowest_empty_level_on_the_mesh_from_the_vacuum_eV": [-2.99, -2.44]}}, "free_atom's_unpaired_electrons": {"r²SCAN+rVV10": 1.0, "PBEsol": 1.0, "rev-vdW-DF2": 1.0, "HSE06+D3(BJ)": 1.0}, "clean_slab_in_r²SCAN+rVV10": {"band_edges_from_the_vacuum_on_a_3x3_mesh_through_Gamma_eV": [-6.04, -0.84]}, "run_times": ["relaxations with a learned potential, and not DFT, 5 runs (51 to 52 atoms): 1 to 7 s each on one shared H100.", "search for a cluster's structures on the learned potential PET-MAD-S v1.6.0, 2 runs (51 to 52 atoms): 116 to 181 s each on 8 vCPUs (AMD EPYC).", "search for a cluster's structures on the learned potential PET-OMat-S v1.0.0, 2 runs (51 to 52 atoms): 80 to 182 s each on 8 vCPUs (AMD EPYC).", "r²SCAN+rVV10 points of a first look at a cluster, in the DFT code, 4 runs (51 to 52 atoms): 43 to 332 s each on 8 vCPUs (AMD EPYC, Intel Xeon).", "r²SCAN+rVV10 points of a first look at a cluster (first steps chosen on PET-MAD-S v1.6.0, corrected to them), in the DFT code, 5 runs (51 to 52 atoms): 52 to 184 s each on 8 vCPUs (AMD EPYC, AMD EPYC 9755, Intel Xeon).", "r²SCAN+rVV10 points of a first look at a cluster (first steps chosen on PET-OMat-S v1.0.0, corrected to them), in the DFT code, 7 runs (51 to 52 atoms): 62 to 191 s each on 8 vCPUs (AMD EPYC, AMD EPYC 9755, Intel Xeon).", "r²SCAN+rVV10 points that relax a cluster (first steps chosen on PET-OMat-S v1.0.0, corrected to them), in the DFT code, 6 runs (51 to 52 atoms): 42 to 597 s each on 8 vCPUs (AMD EPYC, AMD EPYC 9755, Intel Xeon).", "r²SCAN+rVV10 points that relax a cluster (first steps chosen on PET-MAD-S v1.6.0, corrected to them), in the DFT code, 3 runs (51 to 52 atoms): 175 to 755 s each on 8 vCPUs (AMD EPYC 9755, Intel Xeon).", "r²SCAN+rVV10 points that relax a cluster, with the search for lower states, in the DFT code (52 atoms): 163 s on 16 vCPUs (Intel Xeon 6975P-C).", "r²SCAN+rVV10 points that relax a cluster, with the search for lower states (first steps chosen on PET-MAD-S v1.6.0, corrected to them), in the DFT code (52 atoms): 229 s on 16 vCPUs (Intel Xeon 6975P-C).", "PBEsol points that relax a cluster, with the search for lower states, in the DFT code (52 atoms): 155 s on 16 vCPUs (Intel Xeon 6975P-C).", "rev-vdW-DF2 points that relax a cluster, with the search for lower states, in the DFT code (52 atoms): 96 s on 16 vCPUs (AMD EPYC).", "HSE06+D3(BJ) single point of a cluster on its slab, with the search for lower states, in the DFT code, 2 runs (51 to 52 atoms): 329 to 611 s each on 32 vCPUs (AMD EPYC, Intel Xeon).", "r²SCAN+rVV10 single points of a cluster lifted off its slab, with the search for lower states, in the DFT code (2 atoms): 511 s on 8 vCPUs (AMD EPYC 9755).", "r²SCAN+rVV10 scan of a sheet's lattice constant in the DFT code (2 atoms): 7 s on 8 vCPUs (AMD EPYC).", "r²SCAN+rVV10 relaxation of a clean slab (50 atoms): 45 s on 16 vCPUs (AMD EPYC).", "test of whether clusters break a slab's bonds, on the learned potential PET-MAD-S v1.6.0 (54 atoms): 56 s on 4 vCPUs (Intel Xeon).", "test of whether clusters break a slab's bonds, on the learned potential PET-OMat-S v1.0.0 (54 atoms): 97 s on 4 vCPUs (AMD EPYC).", "drawing of a cluster's random starts, 14 runs (51 to 56 atoms): 2 to 4 s each on 4 vCPUs (AMD EPYC, Intel Xeon).", "r²SCAN+rVV10 points that relax a cluster, with the search for lower states (first steps chosen on PET-OMat-S v1.0.0, corrected to them), in the DFT code, 2 runs (51 atoms): 220 to 797 s each on 16 vCPUs (AMD EPYC, Intel Xeon).", "PBEsol scan of a sheet's lattice constant in the DFT code (2 atoms): 7 s on 8 vCPUs (AMD EPYC).", "PBEsol relaxation of a clean slab, 2 runs (50 atoms): 6 to 28 s each on 16 vCPUs (AMD EPYC).", "PBEsol points that relax a cluster, with the search for lower states (first steps chosen on PET-OMat-S v1.0.0, corrected to them), in the DFT code (51 atoms): 71 s on 16 vCPUs (AMD EPYC).", "rev-vdW-DF2 scan of a sheet's lattice constant in the DFT code (2 atoms): 8 s on 8 vCPUs (AMD EPYC).", "rev-vdW-DF2 relaxation of a clean slab, 2 runs (50 atoms): 8 to 46 s each on 16 vCPUs (AMD EPYC).", "rev-vdW-DF2 points that relax a cluster, with the search for lower states (first steps chosen on PET-OMat-S v1.0.0, corrected to them), in the DFT code (51 atoms): 83 s on 16 vCPUs (AMD EPYC).", "r²SCAN+rVV10 single point of a clean slab, with the search for lower states, in the DFT code (50 atoms): 43 s on 16 vCPUs (AMD EPYC).", "r²SCAN+rVV10 states of a free atom in the DFT code (1 atoms): 201 s on 8 vCPUs (AMD EPYC).", "r²SCAN+rVV10 single point of a clean slab, for its band edges, in the DFT code (50 atoms): 10 s on one H200.", "PBEsol single point of a clean slab, with the search for lower states, in the DFT code (50 atoms): 32 s on 16 vCPUs (AMD EPYC).", "PBEsol states of a free atom in the DFT code (1 atoms): 118 s on 8 vCPUs (AMD EPYC).", "rev-vdW-DF2 single point of a clean slab, with the search for lower states, in the DFT code (50 atoms): 36 s on 16 vCPUs (AMD EPYC).", "rev-vdW-DF2 states of a free atom in the DFT code (1 atoms): 142 s on 8 vCPUs (AMD EPYC).", "HSE06+D3(BJ) single point of a clean slab, with the search for lower states, in the DFT code (50 atoms): 21 s on one H100.", "HSE06+D3(BJ) states of a free atom in the DFT code (1 atoms): 234 s on 8 vCPUs (AMD EPYC).", "HSE06+D3(BJ) single point of a clean slab, for its band edges, in the DFT code (50 atoms): 11 s on one H200."]}